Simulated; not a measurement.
{"material": "I4/mmm Gd₂BiO₂(103) on R-3m LaCuO₂(01-12)", "family": "metals on semiconductors and insulators", "design": {"substrate": "LaCuO2", "film": "Gd2BiO2", "fit": 1}, "method": "One abrupt interface between two stoichiometric slabs in vacuum, at 0 K, with the film strained to the substrate. Indices are on the axes of each space group's standard setting. Each crystal was relaxed beforehand in r²SCAN+rVV10 in VASP. The learned potential PET-MAD ranked its faces and endings, and with D3 chose the arrangement, and but for magnetic metals and some other magnets set the film's thinning and inner displacements and each slab's far face, which DFT holds as they are. r²SCAN+rVV10 in our DFT code (PAW, 480 eV, dipole correction) relaxed up to 6 Å on each side of the interface, and the same atoms of each slab alone, for up to three pairs of endings. The values are those of the pair with the highest work of separation less the cost of its two cuts, which is the potential's less what the bare slabs gain in DFT. Band edges are those of the unstrained bulk crystals in HSE06, plus any spin–orbit shift from r²SCAN in VASP, lined up by the atoms' potentials in each slab's middle, and followed to the interface along any field there.", "check_against_measurements": {"summary": "The barriers were compared with published measurements on 249 pairs, whatever face was measured and with a pair's two barriers related by its measured gap, and were 0.45 eV off for electrons and 0.53 for holes (root mean square), with the largest misses on wide gaps. Their differences between two substrates under one metal beat predicting none, though for electrons only narrowly without the gaps of over 5 eV, but those between two metals on one substrate didn't: they were 0.44 eV off against 0.38, though 70% of those measured at 0.2 eV or more had the right sign. The works were compared with those of 62 pairs, mostly from liquid drops on ceramics or glass and then raised by 28% (the median by which the solid metals' calculated surface energies exceed their liquids' measured surface tensions), and were 0.76 J/m² too high on average, most of all on nitrides, SiC and diamond, and their differences were worse than predicting none (1.04 against 0.54 J/m²). The dipole is unchecked. Where two metals' barriers were calculated to differ by 0.65 eV or more, the measured difference was typically a third of that, so a ranking of metals is the calculation's, and may not hold in real contacts. The 25 electron barriers that were calculated at 0.6 eV or less, with 1.5 eV or more for holes, were 0.5 eV too low on average. About a fifth of the library was added after this comparison: most of its magnets, ordered alloys and semimetals, every crystal of over 24 atoms, and those with Pr, Nd or a noble gas. Eleven electron barriers with those metals, seven of them Cr's, were then 0.77 eV off, or 0.43 without Cr on BN, which was 2.2 eV too low. Three more were stopped unfinished.", "properties": {"electron barrier": {"bar": "missed, with an error in a change of substrate of 0.63 eV, against a bar of 0.40 and 1.31 for predicting no change", "least_change_taken_as_resolved": "0.65 eV"}, "hole barrier": {"bar": "missed, with an error in a change of substrate of 0.80 eV, against a bar of 0.40 and 1.71 for predicting no change", "least_change_taken_as_resolved": "0.8 eV"}}, "failed": {"a barrier's change between two metals on one substrate": "an error of 0.44 eV, against a bar of 0.40 and 0.38 for predicting no change", "work of separation": "an error in a change of 1.04 J/m², against a bar of 0.45 and 0.54 for predicting no change"}}, "known_limit": "Against measurements of liquid metals on crystals with a gap, this method's works of separation did worse than predicting no change. They are those of ideal, clean faces, and can be many times the measured ones, above all on diamond, SiC and nitrides. Where our DFT code holds a lanthanide's 4f shell in the core, it uses pslibrary's PAW files with an added f projector. That projector was set by agreement with VASP, so a repeat in VASP isn't wholly independent. Our DFT code often warns that a k-mesh, which is shifted off Γ, lacks the crystal's symmetry. For 107 bulk crystals with that warning, the HSE06 gaps were within 0.1 eV of VASP's. Its effect on the slabs is untested.", "warnings": ["The 4f electrons of Gd are held in the core, as for a trivalent atom, by pslibrary's PAW files with an added f projector that was set by agreement with VASP.", "Nothing tests how far the two crystals would react in time, or whether this interface could be grown. Other faces, endings or oxygen contents can give very different values."], "substrate": {"formula": "LaCuO2", "space_group": "R-3m", "lattice_lengths_A": [3.832, 3.832, 16.906], "face": "(01-12)", "cells_in_the_ending": 1, "outer_planes_before_relaxing": "O, LaCu at 0.7 Å, O at 1.3 Å", "on_the_relaxed_bare_face": "each element's outermost atom lies at a depth of 0.0 Å for O, 0.5 Å for La and 0.6 Å for Cu", "hse06_gap_eV": 3.82, "r2scan_rvv10_gap_without_spin_orbit_coupling_eV": 2.72, "spin_orbit_coupling_included": true, "bare_ionisation_energy_eV": 5.32, "bare_electron_affinity_eV": 1.5}, "film": {"formula": "Gd2BiO2", "space_group": "I4/mmm", "lattice_lengths_A": [3.882, 3.882, 13.511], "face": "(103)", "cells_in_the_ending": 1, "outer_planes_before_relaxing": "O, Gd₂Bi at 0.7 Å, O at 1.5 Å, O at 2.9 Å", "on_the_relaxed_bare_face": "each element's outermost atom lies at a depth of 0.0 Å for O, 0.6 Å for Bi and 0.7 Å for Gd", "note": "The lattice lengths are the unstrained crystal's, and the bare levels the strained film's.", "bare_work_function_eV": 4.01}, "fit": "2 cells of Gd₂BiO₂(103) on 3 of LaCuO₂(01-12), with [010] along [2-1-10], in 69.6 Å² and 112 atoms; the film is strained by +1.8% and −1.3% in the plane and −0.3% along its normal", "values": {"electron_barrier_eV": 1.9, "hole_barrier_eV": 1.92, "work_of_separation_J_per_m2": 1.09, "shortest_distance_across_A": 2.22, "interface_dipole_eV": 0.61}, "standard_errors": {}, "definitions": {"electron_barrier_eV": "The substrate's conduction edge less the Fermi level.", "hole_barrier_eV": "The Fermi level less the substrate's valence edge.", "work_of_separation_J_per_m2": "The energy to part the interface into two relaxed slabs, with the film still strained.", "shortest_distance_across_A": "The shortest distance between an atom of the substrate and one of the film.", "interface_dipole_eV": "How far joining raises the film's levels against the substrate's, from where a common vacuum level puts them."}, "search": ["the learned potential PET-MAD, with D3's dispersion, relaxed 32 placings, and has a work of separation of 1.17 J/m² for this one", "LaCuO₂ ends, before relaxing and in one cell of its face, in O, LaCu at 0.7 Å, O at 1.3 Å", "Gd₂BiO₂ ends, before relaxing and in one cell of its face, in O, Gd₂Bi at 0.7 Å, O at 1.5 Å, O at 2.9 Å", "the potential has no spin, and was given Y in place of Gd"], "other_endings": [], "bonding": "shortest distance across 2.22 Å (Gd–O, the film's atom first); contacts within 1.17 times their covalent radii and 0.7 Å of both atoms' shortest: Gd–O 2.9 per nm² at 2.22–2.28 Å, O–La 1.4 per nm² at 2.45 Å, Bi–La 4.3 per nm² at 3.62–4.04 Å, Gd–La 1.4 per nm² at 4.09 Å", "structure": {"cell_A": [[3.832, 0.0, 0.0], [0.0, 18.162, 0.0], [0.0, 0.0, 43.2]], "symbols": "O La Cu O O La Cu O O La Cu O O La Cu O O La Cu O O La Cu O O La Cu O O La Cu O O La Cu O O La Cu O O La Cu O O La Cu O O La Cu O O La Cu O O La Cu O O La Cu O O La Cu O O La Cu O O Gd Bi Gd O O Gd Bi Gd O O Gd Bi Gd O O Gd Bi Gd O O Gd Bi Gd O O Gd Bi Gd O O Gd Bi Gd O O Gd Bi Gd O", "substrate_atoms": 72, "positions_from_the_learned_potential_A": [[0.0, 4.65, 7.46], [1.92, 5.85, 7.95], [0.01, 2.96, 8.04], [0.01, 1.24, 8.54], [1.92, 5.86, 10.3], [0.0, 1.18, 10.94], [1.92, 4.19, 10.97], [1.92, 2.51, 11.61], [0.0, 1.06, 13.37], [1.92, 2.42, 14.03], [0.0, 5.44, 14.03], [3.83, 3.77, 14.69], [1.92, 2.28, 16.46], [0.0, 3.63, 17.12], [1.92, 0.6, 17.12], [1.92, 4.98, 17.78], [0.03, 3.49, 19.52], [1.94, 4.81, 20.24], [0.01, 1.83, 20.17], [3.81, 0.17, 20.82], [1.99, 4.89, 22.67], [3.79, 0.27, 23.18], [1.93, 3.22, 23.37], [1.87, 1.49, 24.07], [0.0, 10.7, 7.46], [1.92, 11.9, 7.95], [0.01, 9.02, 8.04], [0.01, 7.3, 8.54], [1.92, 11.91, 10.3], [0.0, 7.24, 10.94], [1.92, 10.24, 10.97], [1.92, 8.56, 11.61], [0.0, 7.12, 13.37], [1.92, 8.47, 14.03], [0.0, 11.5, 14.03], [3.83, 9.82, 14.69], [1.92, 8.33, 16.46], [0.0, 9.68, 17.12], [1.92, 6.66, 17.12], [1.92, 11.03, 17.78], [3.8, 9.55, 19.54], [1.88, 10.85, 20.22], [0.01, 7.83, 20.04], [0.04, 6.17, 20.73], [1.86, 11.28, 22.75], [0.02, 6.48, 23.08], [1.91, 9.51, 23.08], [1.95, 7.75, 22.84], [0.0, 16.76, 7.46], [1.92, 17.96, 7.95], [0.01, 15.07, 8.04], [0.01, 13.35, 8.54], [1.92, 17.96, 10.3], [0.0, 13.29, 10.94], [1.92, 16.29, 10.97], [1.92, 14.62, 11.61], [0.0, 13.17, 13.37], [1.92, 14.52, 14.03], [0.0, 17.55, 14.03], [3.83, 15.88, 14.69], [1.92, 14.38, 16.46], [0.0, 15.74, 17.12], [1.92, 12.71, 17.12], [1.92, 17.09, 17.78], [3.82, 15.66, 19.54], [1.88, 16.99, 20.19], [3.82, 13.94, 20.0], [3.8, 12.27, 20.65], [1.88, 17.13, 22.6], [3.76, 12.73, 23.04], [1.9, 15.62, 23.6], [1.84, 13.84, 23.97], [1.81, 3.69, 35.74], [1.8, 5.75, 34.9], [1.79, 17.96, 34.99], [3.72, 2.87, 35.02], [3.72, 4.93, 34.24], [1.8, 6.16, 32.77], [3.72, 17.38, 32.1], [1.81, 2.28, 32.13], [3.72, 5.35, 32.0], [1.8, 16.54, 31.33], [3.71, 17.82, 29.92], [3.71, 1.77, 29.25], [1.79, 4.7, 29.42], [1.8, 17.02, 29.13], [1.79, 0.97, 28.5], [3.7, 2.34, 27.09], [3.69, 4.5, 26.62], [1.82, 7.42, 26.34], [1.79, 1.64, 26.3], [1.77, 3.84, 25.84], [3.72, 12.77, 35.74], [3.72, 14.83, 34.9], [3.71, 8.88, 34.99], [1.8, 11.95, 35.02], [1.8, 14.01, 34.24], [3.72, 15.24, 32.77], [1.8, 8.3, 32.1], [3.72, 11.36, 32.13], [1.8, 14.43, 32.0], [3.72, 7.46, 31.33], [1.81, 8.81, 29.94], [1.82, 10.92, 29.19], [3.72, 13.84, 29.23], [3.72, 7.97, 29.17], [3.74, 10.07, 28.48], [1.83, 11.28, 26.98], [1.84, 13.38, 26.11], [3.7, 16.47, 26.21], [3.75, 10.4, 26.32], [3.76, 12.43, 25.45]], "relaxed_positions_A": [[0.0, 4.65, 7.46], [1.92, 5.85, 7.95], [0.01, 2.96, 8.04], [0.01, 1.24, 8.54], [1.92, 5.86, 10.3], [0.0, 1.18, 10.94], [1.92, 4.19, 10.97], [1.92, 2.51, 11.61], [0.0, 1.06, 13.37], [1.92, 2.42, 14.03], [0.0, 5.44, 14.03], [3.83, 3.77, 14.69], [1.92, 2.28, 16.46], [0.0, 3.63, 17.12], [1.92, 0.6, 17.12], [1.92, 4.98, 17.78], [0.02, 3.48, 19.53], [1.94, 4.8, 20.25], [0.0, 1.81, 20.14], [3.81, 0.15, 20.8], [1.96, 4.81, 22.69], [3.8, 0.27, 23.16], [1.92, 3.16, 23.43], [1.89, 1.44, 24.13], [0.0, 10.7, 7.46], [1.92, 11.9, 7.95], [0.01, 9.02, 8.04], [0.01, 7.3, 8.54], [1.92, 11.91, 10.3], [0.0, 7.24, 10.94], [1.92, 10.24, 10.97], [1.92, 8.56, 11.61], [0.0, 7.12, 13.37], [1.92, 8.47, 14.03], [0.0, 11.5, 14.03], [3.83, 9.82, 14.69], [1.92, 8.33, 16.46], [0.0, 9.68, 17.12], [1.92, 6.66, 17.12], [1.92, 11.03, 17.78], [3.82, 9.55, 19.55], [1.89, 10.87, 20.21], [0.01, 7.84, 20.1], [0.03, 6.17, 20.76], [1.87, 11.21, 22.78], [0.05, 6.38, 23.13], [1.92, 9.44, 23.06], [1.97, 7.68, 22.98], [0.0, 16.76, 7.46], [1.92, 17.96, 7.95], [0.01, 15.07, 8.04], [0.01, 13.35, 8.54], [1.92, 17.96, 10.3], [0.0, 13.29, 10.94], [1.92, 16.29, 10.97], [1.92, 14.62, 11.61], [0.0, 13.17, 13.37], [1.92, 14.52, 14.03], [0.0, 17.55, 14.03], [3.83, 15.88, 14.69], [1.92, 14.38, 16.46], [0.0, 15.74, 17.12], [1.92, 12.71, 17.12], [1.92, 17.09, 17.78], [3.82, 15.62, 19.54], [1.9, 16.95, 20.2], [3.81, 13.92, 20.07], [3.81, 12.27, 20.71], [1.89, 17.1, 22.61], [3.78, 12.65, 23.12], [1.87, 15.51, 23.44], [1.86, 13.81, 24.05], [1.82, 3.6, 35.96], [1.82, 5.66, 35.13], [1.81, 17.87, 35.21], [3.73, 2.78, 35.24], [3.73, 4.84, 34.46], [1.82, 6.07, 32.99], [3.73, 17.29, 32.32], [1.82, 2.19, 32.35], [3.73, 5.26, 32.22], [1.82, 16.45, 31.55], [3.73, 17.73, 30.1], [3.73, 1.71, 29.41], [1.81, 4.61, 29.61], [1.81, 16.9, 29.29], [1.81, 0.87, 28.62], [3.72, 2.34, 27.23], [3.71, 4.51, 26.76], [1.81, 7.39, 26.45], [1.81, 1.61, 26.4], [1.79, 3.82, 25.91], [3.73, 12.68, 35.96], [3.73, 14.75, 35.13], [3.72, 8.79, 35.21], [1.82, 11.87, 35.24], [1.82, 13.92, 34.46], [3.73, 15.15, 32.99], [1.81, 8.21, 32.32], [3.73, 11.27, 32.35], [1.82, 14.34, 32.22], [3.73, 7.37, 31.55], [1.82, 8.7, 30.12], [1.83, 10.83, 29.37], [3.74, 13.71, 29.44], [3.74, 7.82, 29.35], [3.74, 9.95, 28.62], [1.83, 11.24, 27.12], [1.85, 13.36, 26.22], [3.76, 16.53, 26.24], [3.75, 10.33, 26.45], [3.76, 12.38, 25.55]], "largest_force_eV_per_A": 0.067}, "run_times": ["structure search with the learned potential PET-MAD and D3 (112 atoms): 214 s on 16 vCPUs (AMD EPYC).", "r²SCAN+rVV10 potentials and edges of a bulk crystal in our DFT code (4 atoms): 9 s on 16 vCPUs (Intel Xeon).", "HSE06 band edges of a bulk crystal in our DFT code (4 atoms): 7 s on 16 vCPUs (AMD EPYC).", "r²SCAN+rVV10 relaxation of a slab in our DFT code, 3 runs (40 to 112 atoms): 401 to 7,001 s each on 16 vCPUs (Intel Xeon).", "r²SCAN+rVV10 single point of a slab in our DFT code, 2 runs (40 to 112 atoms): 130 to 3,117 s each on 16 vCPUs (Intel Xeon).", "r²SCAN+rVV10 relaxation of a slab in our DFT code (72 atoms): 97 s on 16 vCPUs (AMD EPYC).", "r²SCAN+rVV10 single point of a slab in our DFT code (72 atoms): 134 s on 16 vCPUs (Intel Xeon)."]}